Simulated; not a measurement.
{"formula": "Pt4GaSi3", "space_group": "Pm", "property": "Bader charges", "method": {"name": "r²SCAN, with Bader's analysis of the density", "program": "our DFT code", "known_error": "In our tests on over 100 crystals, our DFT code's and VASP's mean charges of an element differed by 0.01 e in the median, and by about 0.3 e at most, in perchlorates, where our DFT code's match a calculation with all the electrons."}, "notes": ["Sites are numbered by element in the order of the structure's list, and are given only where an element's atoms differ by 0.05 e or more.", "A Bader charge is not an oxidation state: in a salt it's usually smaller, and in an alloy it also counts how the atoms share the space.", "Our own script averages the atoms' charges, and gives any maximum of the density on a bond between two like atoms of a non-metal or metalloid to those atoms.", "Electrons between the atoms, as in an electride, count as an atom's unless the density has a maximum there.", "The values leave out spin–orbit coupling."], "structure": {"cell": {"a": 5.606, "b": 3.587, "c": 6.056, "beta": 90.25}, "sites": [["Pt", "1a", 0, 0, 0], ["Pt", "1a", 0.493, 0, 0.9038], ["Pt", "1b", -0.0026, 0.5, 0.3766], ["Pt", "1b", 0.4831, 0.5, 0.5012], ["Ga", "1a", 0.8085, 0, 0.6094], ["Si", "1a", 0.3107, 0, 0.2795], ["Si", "1b", 0.1667, 0.5, 0.7717], ["Si", "1b", 0.6752, 0.5, 0.1169]], "relaxed_in": "r²SCAN", "starting_structure": "a guess, made by putting other elements into another crystal's structure, and relaxing or resizing it with learned potentials"}, "values": {"mean_charges_e": {"Pt": -1.09, "Ga": 0.79, "Si": 1.19}, "charges_of_unlike_sites_e": {"Pt1": -1.05, "Pt2": -1.1, "Pt3": -1.02, "Pt4": -1.19, "Si1": 1.28, "Si2": 1.07, "Si3": 1.23}, "mean_basin_volumes_Å3": {"Pt": 19.8, "Ga": 11.5, "Si": 10.4}}, "ground_state": {"method": "r²SCAN", "program": "our DFT code", "energy_above_hull_meV_per_atom": 0, "magnetic_order": "none"}, "run_times": {"this_property": ["Our DFT code, r²SCAN single point with Bader charges (8 atoms, 672 k-points): 21 s on 16 vCPUs (AMD EPYC)."]}}